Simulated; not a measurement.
{"material": "amorphous Si₇₄Y₂₆ oxide", "family": "silicate, aluminate and oxynitride glasses", "design": {"Al": 0, "Mg": 0, "Sr": 0, "La": 0, "Y": 26, "Sc": 0, "Ta": 0, "Ti": 0, "nitrogen": 0}, "nominal_atomic_percent": {"Si": 25.78, "Y": 9.06, "O": 65.16}, "method": "One small cell of this glass, which a learned potential quenched from the melt. r²SCAN in the DFT code relaxed the atoms without spin, in a cell whose volume the potential had set, and HSE06 was run on the result. A gap lies between a cell's highest filled and lowest empty levels at Γ, so tail and defect states count. The formation energy is from the elements' crystals and O₂ and N₂ molecules, with no correction. The quench is many orders of magnitude faster than any real melt's, and the glass has no hydrogen or pores, so a deposited film may be denser or lighter. This composition may crystallise or unmix when it is really melted.", "check_against_measurements": "None of these values has been checked against measurements.", "atoms_in_the_cell": {"O": 54, "Si": 21, "Y": 8}, "shows_crystalline_order": false, "formation_energy_ev_per_atom": -3.138, "r2scan_gap_ev": 4.602, "hse06_gap_ev": 5.687, "relaxation": {"converged": true, "steps": 7, "energy_change_ev": -0.102, "largest_force_left_ev_per_angstrom": 0.04}, "structure_from_the_learned_potential": {"cubic_cell_side_angstrom": 10.646, "positions_angstrom": {"O": [[4.713, 0.471, 4.657], [2.996, 10.448, 6.691], [8.369, 7.481, 8.867], [7.023, 9.304, 7.611], [0.673, 9.214, 7.344], [2.074, 10.474, 4.346], [10.636, 10.426, 2.791], [3.827, 8.674, 4.816], [5.37, 5.561, 2.072], [2.753, 5.134, 1.979], [5.671, 7.258, 8.539], [7.846, 5.917, 0.056], [4.684, 1.118, 9.632], [7.323, 6.7, 6.605], [8.748, 1.34, 8.13], [10.35, 5.993, 2.558], [9.319, 4.862, 6.967], [2.373, 3.734, 6.03], [2.516, 10.146, 1.811], [3.593, 5.893, 9.294], [8.858, 10.226, 4.819], [3.523, 3.124, 8.371], [2.068, 2.316, 0.115], [8.852, 1.619, 3.137], [1.664, 0.681, 8.738], [3.737, 7.286, 6.88], [3.545, 6.132, 4.22], [0.449, 1.009, 6.478], [1.559, 7.332, 5.616], [6.135, 3.485, 9.137], [0.44, 5.556, 0.137], [7.125, 8.697, 0.16], [9.704, 7.549, 6.335], [1.853, 1.831, 2.735], [3.392, 8.893, 10.381], [8.058, 9.957, 2.277], [4.209, 2.724, 3.448], [6.704, 2.397, 4.395], [4.753, 2.617, 6.085], [8.739, 5.846, 4.584], [8.382, 4.07, 2.82], [7.814, 0.562, 10.504], [0.05, 4.046, 4.337], [10.286, 1.259, 10.256], [4.364, 3.364, 0.234], [8.593, 3.24, 10.108], [5.59, 10.446, 1.088], [9.568, 7.715, 0.626], [6.587, 2.446, 1.811], [3.752, 7.697, 2.087], [0.638, 6.465, 8.086], [1.342, 7.821, 1.301], [4.665, 5.024, 7.023], [0.633, 3.279, 8.78]], "Si": [[3.447, 10.205, 5.127], [8.776, 1.669, 9.727], [1.506, 0.277, 2.901], [7.089, 7.719, 7.833], [7.603, 2.614, 3.033], [3.801, 3.66, 6.845], [4.777, 2.711, 9.389], [1.48, 0.035, 7.278], [8.796, 6.181, 6.14], [1.008, 1.877, 9.649], [3.175, 7.294, 5.355], [8.176, 7.468, 10.517], [4.388, 6.314, 7.996], [3.962, 6.138, 2.53], [9.575, 4.948, 3.54], [9.106, 0.029, 3.312], [0.137, 6.763, 1.183], [2.761, 8.607, 1.17], [5.123, 2.074, 4.611], [0.598, 7.567, 6.947], [7.176, 10.2, 0.968]], "Y": [[2.239, 3.785, 3.663], [5.138, 9.659, 9.553], [9.624, 5.027, 9.223], [2.423, 4.526, 10.399], [4.013, 1.496, 1.39], [9.013, 10.243, 6.875], [6.51, 4.27, 0.59], [0.226, 3.217, 6.533]]}}, "structure_relaxed_by_dft": {"cubic_cell_side_angstrom": 10.646, "positions_angstrom": {"O": [[4.757, 0.449, 4.735], [2.98, 10.429, 6.695], [8.354, 7.412, 8.878], [7.013, 9.273, 7.674], [0.644, 9.226, 7.354], [2.098, 10.612, 4.355], [10.641, 10.4, 2.805], [3.766, 8.691, 4.778], [5.361, 5.533, 2.104], [2.749, 5.136, 2.003], [5.661, 7.217, 8.542], [7.9, 5.907, 0.117], [4.706, 1.139, 9.623], [7.316, 6.694, 6.601], [8.763, 1.276, 8.159], [10.313, 5.998, 2.529], [9.328, 4.889, 6.96], [2.376, 3.72, 6.004], [2.512, 10.123, 1.829], [3.556, 5.925, 9.283], [8.857, 10.281, 4.827], [3.533, 3.131, 8.354], [2.087, 2.332, 0.069], [8.895, 1.643, 3.107], [1.656, 0.669, 8.742], [3.721, 7.329, 6.883], [3.539, 6.15, 4.234], [0.455, 1.018, 6.479], [1.544, 7.345, 5.631], [6.133, 3.513, 9.119], [0.425, 5.544, 0.129], [7.148, 8.689, 0.17], [9.688, 7.572, 6.373], [1.813, 1.843, 2.641], [3.412, 8.901, 10.384], [8.054, 9.976, 2.304], [4.204, 2.644, 3.437], [6.719, 2.34, 4.376], [4.774, 2.652, 6.065], [8.753, 5.882, 4.578], [8.351, 4.081, 2.836], [7.805, 0.566, 10.525], [0.038, 4.048, 4.307], [10.295, 1.263, 10.298], [4.375, 3.378, 0.229], [8.584, 3.216, 10.108], [5.595, 10.427, 1.07], [9.601, 7.758, 0.604], [6.602, 2.428, 1.788], [3.775, 7.687, 2.074], [0.665, 6.484, 8.113], [1.374, 7.776, 1.278], [4.621, 5.048, 7.0], [0.595, 3.252, 8.76]], "Si": [[3.449, 10.225, 5.134], [8.79, 1.645, 9.742], [1.507, 0.288, 2.885], [7.074, 7.682, 7.852], [7.608, 2.609, 3.019], [3.799, 3.669, 6.833], [4.79, 2.737, 9.375], [1.469, 0.033, 7.279], [8.795, 6.199, 6.137], [0.999, 1.865, 9.646], [3.154, 7.31, 5.356], [8.195, 7.46, 10.53], [4.355, 6.322, 7.986], [3.971, 6.139, 2.551], [9.557, 4.961, 3.53], [9.118, 0.051, 3.317], [0.132, 6.76, 1.161], [2.776, 8.593, 1.172], [5.138, 2.05, 4.616], [0.594, 7.564, 6.972], [7.19, 10.191, 0.978]], "Y": [[2.235, 3.752, 3.643], [5.166, 9.679, 9.558], [9.592, 4.989, 9.239], [2.419, 4.549, 10.398], [4.021, 1.5, 1.344], [9.015, 10.197, 6.893], [6.514, 4.271, 0.597], [0.229, 3.222, 6.519]]}}, "run_times": ["a learned potential's quench at 7 K/ps in LAMMPS, 4 melts to a run, 4 runs (399 atoms): 3,291 to 5,253 s each on 4 vCPUs (AMD EPYC).", "a learned potential's quench of 6 small cells in LAMMPS (83 atoms): 158 s on 4 vCPUs (Intel Xeon).", "r²SCAN relaxation, 6 runs (78 to 83 atoms): 23 to 38 s each on 16 vCPUs (AMD EPYC).", "r²SCAN single point, 6 runs (78 to 83 atoms): 5 to 8 s each on 16 vCPUs (AMD EPYC).", "HSE06 single point, 6 runs (78 to 83 atoms): 11 to 18 s each on 16 vCPUs (AMD EPYC)."]}